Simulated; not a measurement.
{"formula": "MnPdAs6", "space_group": "C2/m", "property": "orbital make-up of the electronic states", "method": {"name": "r²SCAN, with Löwdin's projections of the states", "program": "our DFT code", "known_error": "In our tests on 61 crystals, our DFT code and VASP agreed within 0.05 eV on a centre and 1 point on a share nine times in ten, but another choice of orbitals often changes a share by 10 to 60% of itself, and typically moves a centre by 0.1 eV, or by 0.3 for an early metal's d and 0.7 for a metal's p."}, "notes": ["Our DFT code projects the states on free atoms' orbitals, made orthogonal by Löwdin's method, and our own script averages over energy, so counts and shares are approximate.", "A shell's centre is the mean energy of the middle 80% of its filled states, over all its element's atoms, and its marks are the means around their 10% and 90% points. Its count includes its share of the bonds, so a formally empty shell has one too.", "Energies are from the Fermi level, and states are counted down to −12 eV, or −17 for As 4s and As 4p. A shell may have gaps between its marks, so its centre is a mean and needn't be a level. Weight in a distant band can pull a mark far out, and the centre too.", "Densities of states are of both spins, and are converged to about 5%, except beside narrow peaks and in dips. Those at the Fermi level are averaged over about 0.1 eV, so beside a steep edge they take in its tail.", "The rest of the states lies in shells that aren't named, such as most elements' outer s, or in no orbital, as between the atoms. Most metals' empty p shells aren't projected on, so their neighbours' counts and shares take in part of that weight.", "The remaining notes are on the crystal's structure and ground state.", "r²SCAN can give a metal moments that are too large, or that the real one lacks, and can choose the wrong order."], "values": {"filled_shells": {"Mn 3d": {"electrons_per_atom": 5.7, "centre_eV": -3.1, "lower_mark_eV": -4.8, "upper_mark_eV": -1.1}, "Pd 4d": {"electrons_per_atom": 9.0, "centre_eV": -4.35, "lower_mark_eV": -6.0, "upper_mark_eV": -2.8}, "As 4s": {"electrons_per_atom": 1.7, "centre_eV": -11.39, "lower_mark_eV": -14.1, "upper_mark_eV": -6.1}, "As 4p": {"electrons_per_atom": 3.4, "centre_eV": -3.91, "lower_mark_eV": -8.3, "upper_mark_eV": -1.5}}, "states_at_the_fermi_level_per_eV_per_atom": 0.41, "mean_states_per_eV_per_atom_in_ranges_from_the_fermi_level": {"−1.5 to 0 eV": 0.25, "−0.3 to 0 eV": 0.33, "0 to 0.3 eV": 0.42, "0 to 1.5 eV": 0.55}, "shares_at_the_fermi_level_percent": {"As 4p": 47, "Mn 3d": 31, "As 4s": 10, "Pd 4d": 9, "the rest": 4}, "states_at_the_fermi_level_per_eV_per_atom_of_its_element": {"Mn 3d": 0.99, "Pd 4d": 0.28, "As 4s": 0.053, "As 4p": 0.25}}, "structure": {"cell": {"a": 12.153, "b": 8.597, "c": 8.597, "beta": 134.93}, "sites": [["Mn", "4e", 0.25, 0.25, 0], ["Pd", "4f", 0.25, 0.25, 0.5], ["As", "4i", 0.1459, 0, 0.2888], ["As", "4i", 0.1522, 0, 0.0057], ["As", "8j", 0.0046, 0.3554, 0.8552], ["As", "8j", 0.1447, 0.149, 0.6494]], "relaxed_in": "r²SCAN", "starting_structure": "a guess, made by putting other elements into another crystal's structure, and relaxing or resizing it with learned potentials"}, "ground_state": {"method": "r²SCAN", "program": "our DFT code", "energy_above_hull_meV_per_atom": 35, "magnetic_order": "antiferromagnetic"}, "notes_on_the_results": {"notes": ["Within 1.5 eV of the Fermi level the density of states, per eV and atom and averaged over about 0.1 eV, is highest (0.73) at +0.90 eV. Within 1.5 eV of the Fermi level it is lowest (0.12) at the lower end of that range."]}, "run_times": {"this_property": ["Our DFT code, r²SCAN single point with density of states (16 atoms, 6×6×6 k-mesh, 11×11×11 k-mesh for the density of states, spin-polarised): 8.5 min on 16 vCPUs (AMD EPYC)."]}}